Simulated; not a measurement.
{"formula": "Y4Rh7Sn6", "space_group": "Im-3m", "property": "orbital make-up of the electronic states", "method": {"name": "r²SCAN, with Löwdin's projections of the states", "program": "our DFT code", "known_error": "In our tests on 61 crystals, our DFT code and VASP agreed within 0.05 eV on a centre and 1 point on a share nine times in ten, but another choice of orbitals often changes a share by 10 to 60% of itself, and typically moves a centre by 0.1 eV, or by 0.3 for an early metal's d and 0.7 for a metal's p."}, "notes": ["Our DFT code projects the states on free atoms' orbitals, made orthogonal by Löwdin's method, and our own script averages over energy, so counts and shares are approximate.", "A shell's centre is the mean energy of the middle 80% of its filled states, over all its element's atoms, and its marks are the means around their 10% and 90% points. Its count includes its share of the bonds, so a formally empty shell has one too.", "Energies are from the Fermi level, and states are counted down to −12 eV, or −17 for Y 4d, Sn 5s and Sn 5p. A shell may have gaps between its marks, so its centre is a mean and needn't be a level. Weight in a distant band can pull a mark far out, and the centre too.", "Densities of states are of both spins, and are converged to about 5%, except beside narrow peaks and in dips. Those at the Fermi level are averaged over about 0.1 eV, so beside a steep edge they take in its tail.", "The rest of the states lies in shells that aren't named, such as most elements' outer s, or in no orbital, as between the atoms. Most metals' empty p shells aren't projected on, so their neighbours' counts and shares take in part of that weight.", "The d shell of Y is wide enough to take in part of the neighbours' states, so its weight in the filled states and at the Fermi level can be too high.", "These states are calculated without spin–orbit coupling, which would split Sn 5p."], "values": {"filled_shells": {"Y 4d": {"electrons_per_atom": 2.0, "centre_eV": -2.63, "lower_mark_eV": -6.6, "upper_mark_eV": -0.5}, "Rh 4d": {"electrons_per_atom": 8.4, "centre_eV": -2.34, "lower_mark_eV": -4.0, "upper_mark_eV": -1.0}, "Sn 5s": {"electrons_per_atom": 1.3, "centre_eV": -7.92, "lower_mark_eV": -9.3, "upper_mark_eV": -4.0}, "Sn 5p": {"electrons_per_atom": 2.8, "centre_eV": -2.98, "lower_mark_eV": -5.3, "upper_mark_eV": -0.7}}, "states_at_the_fermi_level_per_eV_per_atom": 0.49, "mean_states_per_eV_per_atom_in_ranges_from_the_fermi_level": {"−1.5 to 0 eV": 0.82, "−0.3 to 0 eV": 0.55, "0 to 0.3 eV": 0.33, "0 to 1.5 eV": 0.47}, "shares_at_the_fermi_level_percent": {"Rh 4d": 37, "Y 4d": 27, "Sn 5p": 23, "Sn 5s": 2, "the rest": 11}, "states_at_the_fermi_level_per_eV_per_atom_of_its_element": {"Y 4d": 0.57, "Rh 4d": 0.44, "Sn 5s": 0.031, "Sn 5p": 0.32}}, "structure": {"cell": {"a": 8.736}, "sites": [["Y", "8c", 0.25, 0.25, 0.25], ["Rh", "2a", 0, 0, 0], ["Rh", "12d", 0.25, 0, 0.5], ["Sn", "12e", 0.3176, 0, 0]], "relaxed_in": "r²SCAN", "starting_structure": "a guess, made by putting other elements into another crystal's structure, and relaxing or resizing it with learned potentials"}, "ground_state": {"method": "r²SCAN", "program": "our DFT code", "energy_above_hull_meV_per_atom": 0, "magnetic_order": "none"}, "notes_on_the_results": {"notes": ["Within 1.5 eV of the Fermi level the density of states, per eV and atom and averaged over about 0.1 eV, is highest (1.77) at −1.25 eV. Within 1.5 eV of the Fermi level it is lowest (0.29) at +0.25 eV."]}, "run_times": {"this_property": ["Our DFT code, r²SCAN single point with density of states (17 atoms, 6×6×6 k-mesh, 11×11×11 k-mesh for the density of states): 18 s on 16 vCPUs (AMD EPYC)."]}}